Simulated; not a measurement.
{"material": "a (111) superlattice of perovskite SrTiO₃ and SrZrO₃, with 1 and 1 planes of cations in turn, stress-free", "wanted": "its energy against competing phases", "series": ["a (111) superlattice of perovskite SrTiO₃ and another oxide, with 1 and 1 planes of cations in turn, stress-free: that oxide changes", "a (hkl) superlattice of perovskite SrTiO₃ and SrZrO₃, with 1 and 1 planes of cations in turn, stress-free: the layers' plane changes", "a (111) superlattice of perovskite SrTiO₃ and SrZrO₃, stress-free: the number of planes of each changes"], "method": "Plane-wave PAW DFT in VASP 6.6.1 (a patched build, r10), at 0 K and without spin, in a neutral periodic cell, Sr₈Ti₄Zr₄O₂₄. It has a cutoff of 600 eV, mostly the GW potentials, a correction for Pulay stress, and 8 k-points, moved a quarter of a step off Γ. The learned potential PET-MAD searched for distortions from 34 shaken starts, and PBEsol relaxed its lowest 2 minima and went on from the lowest. Each functional relaxed the atoms and the lattice itself, and went on downhill wherever a vibration at Γ was unstable, alone or with a strain, whose stiffness was taken from the learned potential. So only distortions with this cell's period were tried. Each other phase has its own search and relaxations, in a cell and on a k-mesh of its own. HSE06's energies are for the r²SCAN+rVV10 structures, as PBEsol's on a fine k-mesh plus the hybrid's change from it on a coarse one.", "definitions": "A formula unit is that of the undoped host, SrTiO₃, with its share of any added or missing atoms. Energies have no zero-point or thermal part, and no surfaces. A cell's framework is the bonds of the cations on Ti's sites, up to 1.3 times each one's mean length. The cell counts as its phase while it keeps most of the ideal framework's bonds, gains few others, and keeps roughly its shape, so it may be tilted, distorted, or rebuilt around a dopant. Coordinations are Hoppe's effective ones. Other compounds of these elements, which weren't tried, may lie lower.", "known_errors": ["These energies have no check against measurements for such oxides.", "No superlattice has a check against measurements.", "In four cases, finer k-meshes moved these energies by up to 1.5 meV per formula unit (6% of that difference), and HSE06's by up to 4 meV (1% of that one).", "The learned potential slightly favours polar forms. Of the first 135 cells that were searched again from another seed, two ended lower, by 1 and 4 meV per formula unit. "], "a_formula_unit_could_split_into": {"perovskite SrTiO₃": 0.5, "perovskite SrZrO₃": 0.5}, "its energy over the compounds into which it could split, in meV per formula unit": {"r²SCAN+rVV10": 66.0, "PBEsol": 63.7, "LDA": 70.1, "HSE06": 60.9, "methods_agree_on_the_sign": "yes"}, "each_phase_in_r²SCAN+rVV10": {"perovskite": {"space_group": "P2_1/c", "a_b_c_A": [4.005, 4.005, 3.993], "volume_per_formula_unit_A3": 64.04, "mean_bond_A_and_coordination": {"Sr": [2.727, 9.7], "Zr": [2.083, 6.0], "Ti": [1.963, 6.0]}, "framework's_bonds": {"ideal": 48, "lost": 0, "new": 0}, "largest_shift_from_an_ideal_site_A": 0.33, "HSE06_gap_eV": 4.3}, "perovskite SrTiO₃": {"space_group": "Cc", "a_b_c_A": [3.899, 3.899, 3.894], "volume_per_formula_unit_A3": 59.2, "mean_bond_A_and_coordination": {"Sr": [2.743, 11.7], "Ti": [1.949, 5.9]}, "framework's_bonds": {"ideal": 24, "lost": 0, "new": 0}, "largest_shift_from_an_ideal_site_A": 0.13, "HSE06_gap_eV": 3.49}, "perovskite SrZrO₃": {"space_group": "Pnma", "a_b_c_A": [4.103, 4.103, 4.095], "volume_per_formula_unit_A3": 68.93, "mean_bond_A_and_coordination": {"Sr": [2.671, 7.8], "Zr": [2.097, 6.0]}, "framework's_bonds": {"ideal": 24, "lost": 0, "new": 0}, "largest_shift_from_an_ideal_site_A": 0.45, "HSE06_gap_eV": 5.35}}, "run_times": ["a search with the learned potential PET-MAD, 3 runs (20 to 40 atoms): 70 to 157 s each on 16 vCPUs (AMD EPYC, Intel Xeon).", "PBEsol permittivity and Born charges by perturbation theory in Quantum ESPRESSO (40 atoms): 2,121 s on 32 vCPUs (AMD EPYC).", "PBEsol forces on displaced atoms in Quantum ESPRESSO, 3 runs (40 atoms): 500 to 600 s each on 32 vCPUs (AMD EPYC)."]}